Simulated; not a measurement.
{"formula": "Pd6PtZn", "space_group": "Fm-3m", "property": "Bader charges", "method": {"name": "r²SCAN, with Bader's analysis of the density", "program": "our DFT code", "known_error": "In our tests on over 100 crystals, our DFT code's and VASP's mean charges of an element differed by 0.01 e in the median, and by about 0.3 e at most, in perchlorates, where our DFT code's match a calculation with all the electrons."}, "notes": ["A Bader charge is not an oxidation state: in a salt it's usually smaller, and in an alloy it also counts how the atoms share the space.", "Our own script averages the atoms' charges, and gives any maximum of the density on a bond between two like atoms of a non-metal or metalloid to those atoms.", "Electrons between the atoms, as in an electride, count as an atom's unless the density has a maximum there.", "The values leave out spin–orbit coupling."], "values": {"mean_charges_e": {"Pd": -0.06, "Pt": -0.25, "Zn": 0.62}, "mean_basin_volumes_Å3": {"Pd": 15.0, "Pt": 16.7, "Zn": 11.2}}, "structure": {"cell": {"a": 7.779}, "sites": [["Pd", "24d", 0, 0.25, 0.25], ["Pt", "4a", 0, 0, 0], ["Zn", "4b", 0.5, 0.5, 0.5]], "relaxed_in": "r²SCAN", "starting_structure": "a guess, made by putting other elements into another crystal's structure, and relaxing or resizing it with learned potentials"}, "ground_state": {"method": "r²SCAN", "program": "our DFT code", "energy_above_hull_meV_per_atom": 0, "magnetic_order": "none"}, "run_times": {"this_property": ["Our DFT code, r²SCAN single point with Bader charges (8 atoms, 9×9×9 k-mesh): 10 s on 4 vCPUs (AMD EPYC)."]}}